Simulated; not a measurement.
{"material": "F-43m ZnS(110) on C2/c Nb₂O₅(100)", "family": "junctions of semiconductors and insulators", "design": {"substrate": "Nb2O5", "film": "ZnS", "fit": 1}, "method": "One abrupt interface between two stoichiometric slabs in vacuum, at 0 K, with the film strained to the substrate. Indices are on the axes of each space group's standard setting. Each crystal was relaxed beforehand in r²SCAN+rVV10 in VASP. The learned potential PET-MAD ranked its faces and endings, and with D3 chose the arrangement, and but for magnetic metals and some other magnets set the film's thinning and inner displacements and each slab's far face, which DFT holds as they are. r²SCAN+rVV10 in our DFT code (PAW, 480 eV, dipole correction) relaxed up to 6 Å on each side of the interface, and the same atoms of each slab alone, for up to three pairs of endings. The values are those of the pair with the highest work of separation less the cost of its two cuts, which is the potential's less what the bare slabs gain in DFT. Band edges are those of the unstrained bulk crystals in HSE06, plus any spin–orbit shift from r²SCAN in VASP, lined up by the atoms' potentials in each slab's middle, and followed to the interface along any field there.", "check_against_measurements": {"summary": "The valence offsets were compared with published measurements on 103 pairs, whatever face was measured, and the conduction offsets on 40, many of them derived from measured gaps. They were 0.91 and 0.93 eV off (root mean square). Half of the valence offsets were within 0.38 eV, but 19 missed by over 1 eV, and the worst by 3.9 eV. Sorted afterwards, those with a face that is said to be made neutral by a partly filled plane, or with a warning of a field, did no better than predicting no change, and those with a gap of over 6 eV were about 1.2 eV off. The work and the dipole are unchecked. About a fifth of the library was added after this comparison: most of its magnets, ordered alloys and semimetals, every crystal of over 24 atoms, and those with Pr, Nd or a noble gas.", "properties": {"valence offset": {"bar": "missed, with a mean error in a change of 0.92 eV, against a bar of 0.35 and 1.76 for predicting no change", "least_change_taken_as_resolved": "0.95 eV"}, "conduction offset": {"bar": "missed, with a mean error in a change of 0.70 eV, against a bar of 0.35 and 1.42 for predicting no change", "least_change_taken_as_resolved": "0.95 eV"}}}, "known_limit": "Our DFT code often warns that a k-mesh, which is shifted off Γ, lacks the crystal's symmetry. For 107 bulk crystals with that warning, the HSE06 gaps were within 0.1 eV of VASP's. Its effect on the slabs is untested.", "warnings": ["Nothing tests how far the two crystals would react in time, or whether this interface could be grown. Other faces, endings or oxygen contents can give very different values."], "caution": "Some of these results are doubtful; see the notes after them.", "substrate": {"formula": "Nb2O5", "space_group": "C2/c", "lattice_lengths_A": [12.77, 4.868, 5.545], "face": "(100)", "cells_in_the_ending": 1, "outer_planes_before_relaxing": "O₂, Nb₂ at 0.8 Å, O₂ at 1.2 Å, O₂ at 2.5 Å", "on_the_relaxed_bare_face": "each element's outermost atom lies at a depth of 0.0 Å for O and 0.9 Å for Nb", "hse06_gap_eV": 4.11, "r2scan_rvv10_gap_without_spin_orbit_coupling_eV": 3.09, "spin_orbit_coupling_included": true, "bare_ionisation_energy_eV": 8.81, "bare_electron_affinity_eV": 4.7}, "film": {"formula": "ZnS", "space_group": "F-43m", "lattice_lengths_A": [5.37, 5.37, 5.37], "face": "(110)", "cells_in_the_ending": 1, "outer_planes_before_relaxing": "ZnS, ZnS at 1.9 Å", "on_the_relaxed_bare_face": "each element's outermost atom lies at a depth of 0.0 Å for S and 0.6 Å for Zn", "note": "The lattice lengths are the unstrained crystal's, and the bare levels the strained film's.", "hse06_gap_eV": 3.4, "r2scan_rvv10_gap_without_spin_orbit_coupling_eV": 2.7, "spin_orbit_coupling_included": true, "bare_ionisation_energy_eV": 6.81, "bare_electron_affinity_eV": 3.4}, "fit": "4 cells of ZnS(110) on 3 of Nb₂O₅(100), with [001] along [001], in 81.0 Å² and 206 atoms; the film is strained by +3.2% and −3.9% in the plane and −0.4% along its normal", "values": {"valence_offset_eV": 2.21, "conduction_offset_eV": 1.51, "work_of_separation_J_per_m2": 0.45, "shortest_distance_across_A": 1.99, "interface_dipole_eV": 0.21, "alignment": "staggered (type II), with the lower conduction edge in Nb₂O₅ and the higher valence edge in ZnS"}, "standard_errors": {}, "definitions": {"valence_offset_eV": "The film's valence edge less the substrate's.", "conduction_offset_eV": "The film's conduction edge less the substrate's.", "work_of_separation_J_per_m2": "The energy to part the interface into two relaxed slabs, with the film still strained.", "shortest_distance_across_A": "The shortest distance between an atom of the substrate and one of the film.", "interface_dipole_eV": "How far joining raises the film's levels against the substrate's, from where a common vacuum level puts them."}, "search": ["the learned potential PET-MAD, with D3's dispersion, relaxed 32 placings, and has a work of separation of 0.45 J/m² for this one", "Nb₂O₅ ends, before relaxing and in one cell of its face, in O₂, Nb₂ at 0.8 Å, O₂ at 1.2 Å, O₂ at 2.5 Å", "ZnS ends, before relaxing and in one cell of its face, in ZnS, ZnS at 1.9 Å"], "other_endings": [], "bonding": "shortest distance across 1.99 Å (Zn–O, the film's atom first); contacts within 1.17 times their covalent radii and 0.7 Å of both atoms' shortest: Zn–O 2.5 per nm² at 1.99–2.07 Å, S–Nb 2.5 per nm² at 2.76–2.81 Å", "structure": {"cell_A": [[0.0, 5.545, 0.0], [-14.604, 0.0, 0.0], [0.0, 0.0, 50.4]], "symbols": "O O Nb Nb O O O O O O Nb Nb O O O O Nb Nb O O O O O O Nb Nb O O O O Nb Nb O O O O O O Nb Nb O O O O Nb Nb O O O O O O Nb Nb O O O O Nb Nb O O O O O O Nb Nb O O O O Nb Nb O O O O O O Nb Nb O O O O Nb Nb O O O O O O Nb Nb O O O O Nb Nb O O O O O O Nb Nb O O O O Nb Nb O O O O O O Nb Nb O O Zn S Zn S Zn S Zn S Zn S Zn S Zn S Zn S Zn S Zn S Zn S Zn S Zn S Zn S Zn S Zn S Zn S Zn S Zn S Zn S Zn S Zn S Zn S Zn S Zn S Zn S Zn S Zn S Zn S Zn S Zn S Zn S Zn S Zn S Zn S Zn S Zn S Zn S Zn S Zn S", "substrate_atoms": 126, "positions_from_the_learned_potential_A": [[-9.59, 5.12, 6.78], [-5.01, 2.35, 6.78], [-8.66, 3.54, 7.58], [-5.95, 0.77, 7.58], [-7.41, 2.12, 7.57], [-7.2, 4.9, 7.56], [-5.38, 0.87, 9.37], [-9.22, 3.64, 9.37], [-7.02, 2.78, 10.71], [-7.58, 0.01, 10.71], [-6.05, 1.32, 11.11], [-8.55, 4.09, 11.11], [-5.22, 4.97, 11.92], [-9.38, 2.2, 11.92], [-6.95, 1.14, 13.01], [-7.65, 3.91, 13.01], [-6.13, 4.81, 13.82], [-8.48, 2.03, 13.82], [-5.14, 3.34, 14.21], [-9.46, 0.57, 14.21], [-7.79, 2.5, 15.54], [-6.82, 5.27, 15.54], [-9.46, 4.43, 16.88], [-5.14, 1.66, 16.88], [-8.48, 2.97, 17.27], [-6.13, 0.19, 17.27], [-7.65, 1.09, 18.08], [-6.95, 3.86, 18.08], [-9.39, 2.81, 19.17], [-5.22, 0.04, 19.18], [-8.56, 0.91, 19.94], [-6.07, 3.67, 19.95], [-7.61, 4.99, 20.37], [-7.02, 2.22, 20.4], [-5.39, 4.24, 21.67], [-9.32, 1.4, 21.65], [-7.07, 0.49, 23.25], [-7.52, 3.2, 23.36], [-6.09, 4.37, 23.39], [-8.68, 1.48, 23.39], [-5.01, 2.87, 24.11], [-9.43, 0.01, 24.2], [-4.73, 5.12, 6.78], [-0.14, 2.35, 6.78], [-3.79, 3.54, 7.58], [-1.09, 0.77, 7.58], [-2.54, 2.12, 7.57], [-2.33, 4.9, 7.56], [-0.51, 0.87, 9.37], [-4.36, 3.64, 9.37], [-2.15, 2.78, 10.71], [-2.72, 0.01, 10.71], [-1.18, 1.32, 11.11], [-3.68, 4.09, 11.11], [-0.35, 4.97, 11.92], [-4.52, 2.2, 11.92], [-2.08, 1.14, 13.01], [-2.79, 3.91, 13.01], [-1.26, 4.81, 13.82], [-3.61, 2.03, 13.82], [-0.28, 3.34, 14.21], [-4.59, 0.57, 14.21], [-2.92, 2.5, 15.54], [-1.95, 5.27, 15.54], [-4.59, 4.43, 16.88], [-0.28, 1.66, 16.88], [-3.61, 2.97, 17.27], [-1.26, 0.19, 17.27], [-2.79, 1.09, 18.08], [-2.08, 3.86, 18.08], [-4.53, 2.8, 19.18], [-0.35, 0.0, 19.2], [-3.66, 0.9, 19.96], [-1.17, 3.68, 20.05], [-2.71, 4.98, 20.39], [-2.14, 2.2, 20.32], [-0.69, 3.93, 21.87], [-4.22, 1.46, 21.73], [-2.32, 5.54, 23.52], [-2.32, 2.67, 24.05], [-1.14, 4.2, 23.72], [-3.82, 1.52, 23.55], [-14.28, 2.43, 24.64], [-4.78, 0.11, 24.26], [-14.46, 5.12, 6.78], [-9.88, 2.35, 6.78], [-13.53, 3.54, 7.58], [-10.82, 0.77, 7.58], [-12.27, 2.12, 7.57], [-12.07, 4.9, 7.56], [-10.25, 0.87, 9.37], [-14.09, 3.64, 9.37], [-11.89, 2.78, 10.71], [-12.45, 0.01, 10.71], [-10.92, 1.32, 11.11], [-13.42, 4.09, 11.11], [-10.09, 4.97, 11.92], [-14.25, 2.2, 11.92], [-11.82, 1.14, 13.01], [-12.52, 3.91, 13.01], [-11.0, 4.81, 13.82], [-13.35, 2.03, 13.82], [-10.01, 3.34, 14.21], [-14.33, 0.57, 14.21], [-12.66, 2.5, 15.54], [-11.68, 5.27, 15.54], [-14.33, 4.43, 16.88], [-10.01, 1.66, 16.88], [-13.35, 2.97, 17.27], [-11.0, 0.19, 17.27], [-12.52, 1.09, 18.08], [-11.82, 3.86, 18.08], [-14.24, 2.8, 19.2], [-10.09, 0.03, 19.17], [-13.42, 0.91, 19.95], [-10.92, 3.69, 20.01], [-12.45, 5.0, 20.4], [-11.88, 2.23, 20.39], [-10.21, 4.14, 21.75], [-14.15, 1.36, 21.67], [-11.8, 0.37, 23.42], [-12.24, 3.07, 23.22], [-10.85, 4.24, 23.53], [-13.4, 1.38, 23.4], [-9.83, 2.72, 24.43], [-14.22, 5.29, 24.01], [-11.63, 0.46, 43.02], [-13.46, 1.59, 43.62], [-9.8, 2.84, 41.69], [-11.63, 4.27, 41.58], [-11.63, 0.09, 39.68], [-9.81, 1.52, 39.73], [-13.46, 2.85, 37.82], [-11.63, 4.27, 37.82], [-11.63, 0.08, 35.93], [-13.46, 1.5, 35.93], [-9.81, 2.85, 34.04], [-11.63, 4.27, 34.04], [-11.63, 0.08, 32.15], [-9.81, 1.5, 32.15], [-9.84, 2.83, 30.18], [-11.62, 4.33, 30.19], [-11.64, 0.1, 28.16], [-9.81, 1.53, 28.23], [-9.75, 3.08, 26.45], [-11.68, 4.3, 26.28], [-0.68, 0.46, 43.02], [-2.51, 1.59, 43.62], [-13.46, 2.84, 41.69], [-0.68, 4.27, 41.58], [-0.68, 0.09, 39.68], [-13.46, 1.52, 39.73], [-2.5, 2.85, 37.82], [-0.68, 4.27, 37.82], [-0.68, 0.08, 35.93], [-2.5, 1.5, 35.93], [-13.46, 2.85, 34.04], [-0.68, 4.27, 34.04], [-0.68, 0.08, 32.15], [-13.46, 1.5, 32.15], [-13.41, 2.85, 30.2], [-0.63, 4.29, 30.27], [-0.6, 0.15, 28.38], [-13.44, 1.58, 28.26], [-13.59, 3.05, 26.4], [-0.82, 4.41, 26.51], [-4.33, 0.46, 43.02], [-6.16, 1.59, 43.62], [-2.5, 2.84, 41.69], [-4.33, 4.27, 41.58], [-4.33, 0.09, 39.68], [-2.5, 1.52, 39.73], [-6.16, 2.85, 37.82], [-4.33, 4.27, 37.82], [-4.33, 0.08, 35.93], [-6.15, 1.5, 35.93], [-2.5, 2.85, 34.04], [-4.33, 4.27, 34.04], [-4.33, 0.08, 32.15], [-2.5, 1.5, 32.15], [-2.47, 2.91, 30.33], [-4.34, 4.24, 30.36], [-4.33, 0.06, 28.47], [-2.49, 1.44, 28.56], [-2.5, 3.13, 27.12], [-4.3, 4.27, 26.68], [-7.98, 0.46, 43.02], [-9.81, 1.59, 43.62], [-6.15, 2.84, 41.69], [-7.98, 4.27, 41.58], [-7.98, 0.09, 39.68], [-6.15, 1.52, 39.73], [-9.81, 2.85, 37.82], [-7.98, 4.27, 37.82], [-7.98, 0.08, 35.93], [-9.81, 1.5, 35.93], [-6.16, 2.85, 34.04], [-7.98, 4.27, 34.04], [-7.98, 0.08, 32.15], [-6.15, 1.5, 32.15], [-6.2, 2.88, 30.31], [-8.02, 4.28, 30.26], [-8.03, 0.04, 28.27], [-6.18, 1.42, 28.53], [-6.13, 3.14, 27.1], [-7.84, 4.32, 26.39]], "relaxed_positions_A": [[-9.59, 5.12, 6.78], [-5.01, 2.35, 6.78], [-8.66, 3.54, 7.58], [-5.95, 0.77, 7.58], [-7.41, 2.12, 7.57], [-7.2, 4.9, 7.56], [-5.38, 0.87, 9.37], [-9.22, 3.64, 9.37], [-7.02, 2.78, 10.71], [-7.58, 0.01, 10.71], [-6.05, 1.32, 11.11], [-8.55, 4.09, 11.11], [-5.22, 4.97, 11.92], [-9.38, 2.2, 11.92], [-6.95, 1.14, 13.01], [-7.65, 3.91, 13.01], [-6.13, 4.81, 13.82], [-8.48, 2.03, 13.82], [-5.14, 3.34, 14.21], [-9.46, 0.57, 14.21], [-7.79, 2.5, 15.54], [-6.82, 5.27, 15.54], [-9.46, 4.43, 16.88], [-5.14, 1.66, 16.88], [-8.48, 2.97, 17.27], [-6.13, 0.19, 17.27], [-7.65, 1.09, 18.08], [-6.95, 3.86, 18.08], [-9.38, 2.81, 19.17], [-5.22, 0.04, 19.17], [-8.56, 0.93, 19.95], [-6.05, 3.69, 19.97], [-7.6, 5.01, 20.36], [-7.03, 2.24, 20.4], [-5.39, 4.24, 21.68], [-9.34, 1.4, 21.64], [-7.08, 0.5, 23.25], [-7.53, 3.2, 23.31], [-6.11, 4.38, 23.42], [-8.69, 1.5, 23.39], [-5.02, 2.89, 24.11], [-9.44, 0.01, 24.18], [-4.73, 5.12, 6.78], [-0.14, 2.35, 6.78], [-3.79, 3.54, 7.58], [-1.09, 0.77, 7.58], [-2.54, 2.12, 7.57], [-2.33, 4.9, 7.56], [-0.51, 0.87, 9.37], [-4.36, 3.64, 9.37], [-2.15, 2.78, 10.71], [-2.72, 0.01, 10.71], [-1.18, 1.32, 11.11], [-3.68, 4.09, 11.11], [-0.35, 4.97, 11.92], [-4.52, 2.2, 11.92], [-2.08, 1.14, 13.01], [-2.79, 3.91, 13.01], [-1.26, 4.81, 13.82], [-3.61, 2.03, 13.82], [-0.28, 3.34, 14.21], [-4.59, 0.57, 14.21], [-2.92, 2.5, 15.54], [-1.95, 5.27, 15.54], [-4.59, 4.43, 16.88], [-0.28, 1.66, 16.88], [-3.61, 2.97, 17.27], [-1.26, 0.19, 17.27], [-2.79, 1.09, 18.08], [-2.08, 3.86, 18.08], [-4.53, 2.8, 19.17], [-0.35, 0.0, 19.19], [-3.67, 0.91, 19.98], [-1.16, 3.69, 20.06], [-2.71, 4.99, 20.4], [-2.15, 2.21, 20.32], [-0.67, 3.92, 21.87], [-4.26, 1.47, 21.72], [-2.33, 5.56, 23.47], [-2.33, 2.69, 24.04], [-1.16, 4.24, 23.74], [-3.84, 1.55, 23.55], [-14.28, 2.43, 24.65], [-4.78, 0.14, 24.25], [-14.46, 5.12, 6.78], [-9.88, 2.35, 6.78], [-13.53, 3.54, 7.58], [-10.82, 0.77, 7.58], [-12.27, 2.12, 7.57], [-12.07, 4.9, 7.56], [-10.25, 0.87, 9.37], [-14.09, 3.64, 9.37], [-11.89, 2.78, 10.71], [-12.45, 0.01, 10.71], [-10.92, 1.32, 11.11], [-13.42, 4.09, 11.11], [-10.09, 4.97, 11.92], [-14.25, 2.2, 11.92], [-11.82, 1.14, 13.01], [-12.52, 3.91, 13.01], [-11.0, 4.81, 13.82], [-13.35, 2.03, 13.82], [-10.01, 3.34, 14.21], [-14.33, 0.57, 14.21], [-12.66, 2.5, 15.54], [-11.68, 5.27, 15.54], [-14.33, 4.43, 16.88], [-10.01, 1.66, 16.88], [-13.35, 2.97, 17.27], [-11.0, 0.19, 17.27], [-12.52, 1.09, 18.08], [-11.82, 3.86, 18.08], [-14.24, 2.81, 19.19], [-10.09, 0.03, 19.17], [-13.42, 0.93, 19.96], [-10.9, 3.71, 20.03], [-12.44, 5.01, 20.4], [-11.89, 2.24, 20.39], [-10.21, 4.14, 21.75], [-14.17, 1.37, 21.65], [-11.82, 0.36, 23.42], [-12.24, 3.06, 23.2], [-10.88, 4.26, 23.56], [-13.41, 1.4, 23.39], [-9.84, 2.72, 24.42], [-14.23, 5.31, 23.99], [-11.62, 0.46, 43.01], [-13.44, 1.59, 43.61], [-9.79, 2.84, 41.69], [-11.62, 4.27, 41.57], [-11.62, 0.09, 39.67], [-9.79, 1.52, 39.73], [-13.44, 2.85, 37.82], [-11.62, 4.27, 37.82], [-11.62, 0.08, 35.93], [-13.44, 1.5, 35.93], [-9.79, 2.85, 34.04], [-11.62, 4.27, 34.04], [-11.62, 0.08, 32.15], [-9.79, 1.5, 32.15], [-9.82, 2.82, 30.19], [-11.6, 4.33, 30.16], [-11.61, 0.1, 28.17], [-9.78, 1.53, 28.21], [-9.73, 3.08, 26.46], [-11.67, 4.31, 26.26], [-0.67, 0.46, 43.01], [-2.49, 1.59, 43.61], [-13.44, 2.84, 41.69], [-0.66, 4.27, 41.57], [-0.66, 0.09, 39.67], [-13.44, 1.52, 39.73], [-2.49, 2.85, 37.82], [-0.66, 4.27, 37.82], [-0.66, 0.08, 35.93], [-2.49, 1.5, 35.93], [-13.44, 2.85, 34.04], [-0.66, 4.27, 34.04], [-0.66, 0.08, 32.15], [-13.44, 1.5, 32.15], [-13.39, 2.85, 30.22], [-0.62, 4.28, 30.24], [-0.59, 0.15, 28.38], [-13.42, 1.57, 28.24], [-13.59, 3.05, 26.41], [-0.82, 4.42, 26.47], [-4.32, 0.46, 43.01], [-6.14, 1.59, 43.61], [-2.49, 2.84, 41.69], [-4.31, 4.27, 41.57], [-4.31, 0.09, 39.67], [-2.49, 1.52, 39.73], [-6.14, 2.85, 37.82], [-4.31, 4.27, 37.82], [-4.32, 0.08, 35.93], [-6.14, 1.5, 35.93], [-2.49, 2.85, 34.04], [-4.31, 4.27, 34.04], [-4.32, 0.08, 32.15], [-2.49, 1.5, 32.15], [-2.46, 2.9, 30.34], [-4.33, 4.23, 30.35], [-4.31, 0.06, 28.49], [-2.47, 1.44, 28.54], [-2.5, 3.1, 27.08], [-4.28, 4.31, 26.65], [-7.97, 0.46, 43.01], [-9.79, 1.59, 43.61], [-6.14, 2.84, 41.69], [-7.97, 4.27, 41.57], [-7.97, 0.09, 39.67], [-6.14, 1.52, 39.73], [-9.79, 2.85, 37.82], [-7.97, 4.27, 37.82], [-7.97, 0.08, 35.93], [-9.79, 1.5, 35.93], [-6.14, 2.85, 34.04], [-7.97, 4.27, 34.04], [-7.97, 0.08, 32.15], [-6.14, 1.5, 32.15], [-6.19, 2.87, 30.31], [-8.01, 4.28, 30.23], [-8.0, 0.04, 28.27], [-6.16, 1.42, 28.5], [-6.09, 3.13, 27.07], [-7.81, 4.33, 26.36]], "largest_force_eV_per_A": 0.024}, "notes_on_the_results": {"warnings": ["The joined cell has rearranged, moving an atom of O in Nb₂O₅ by 1.2 Å, and another search could end elsewhere."]}, "run_times": ["structure search with the learned potential PET-MAD and D3 (206 atoms): 417 s on 16 vCPUs (Intel Xeon).", "r²SCAN+rVV10 potentials and edges of a bulk crystal in our DFT code, 2 runs (2 to 14 atoms): 4 to 8 s each on 16 vCPUs (AMD EPYC, Intel Xeon).", "HSE06 band edges of a bulk crystal in our DFT code, 2 runs (2 to 14 atoms): 9 to 19 s each on 16 vCPUs (Intel Xeon).", "r²SCAN+rVV10 relaxation of a slab in our DFT code, 3 runs (80 to 206 atoms): 44 to 1,031 s each on 16 vCPUs (AMD EPYC).", "r²SCAN+rVV10 single point of a slab in our DFT code, 3 runs (80 to 206 atoms): 50 to 263 s each on 16 vCPUs (AMD EPYC)."]}